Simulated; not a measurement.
{"material": "Fm-3m TiN(100) on P2₁/m HfS₃(001)", "family": "metals on semiconductors and insulators", "design": {"substrate": "HfS3", "film": "TiN", "fit": 1}, "method": "One abrupt interface between two stoichiometric slabs in vacuum, at 0 K, with the film strained to the substrate. Indices are on the axes of each space group's standard setting. Each crystal was relaxed beforehand in r²SCAN+rVV10 in VASP. The learned potential PET-MAD ranked its faces and endings, and with D3 chose the arrangement, and but for magnetic metals and some other magnets set the film's thinning and inner displacements and each slab's far face, which DFT holds as they are. r²SCAN+rVV10 in our DFT code (PAW, 480 eV, dipole correction) relaxed up to 6 Å on each side of the interface, and the same atoms of each slab alone, for up to three pairs of endings. The values are those of the pair with the highest work of separation less the cost of its two cuts, which is the potential's less what the bare slabs gain in DFT. Band edges are those of the unstrained bulk crystals in HSE06, plus any spin–orbit shift from r²SCAN in VASP, lined up by the atoms' potentials in each slab's middle, and followed to the interface along any field there.", "check_against_measurements": {"summary": "The barriers were compared with published measurements on 249 pairs, whatever face was measured and with a pair's two barriers related by its measured gap, and were 0.45 eV off for electrons and 0.53 for holes (root mean square), with the largest misses on wide gaps. Their differences between two substrates under one metal beat predicting none, though for electrons only narrowly without the gaps of over 5 eV, but those between two metals on one substrate didn't: they were 0.44 eV off against 0.38, though 70% of those measured at 0.2 eV or more had the right sign. The works were compared with those of 62 pairs, mostly from liquid drops on ceramics or glass and then raised by 28% (the median by which the solid metals' calculated surface energies exceed their liquids' measured surface tensions), and were 0.76 J/m² too high on average, most of all on nitrides, SiC and diamond, and their differences were worse than predicting none (1.04 against 0.54 J/m²). The dipole is unchecked. Where two metals' barriers were calculated to differ by 0.65 eV or more, the measured difference was typically a third of that, so a ranking of metals is the calculation's, and may not hold in real contacts. The 25 electron barriers that were calculated at 0.6 eV or less, with 1.5 eV or more for holes, were 0.5 eV too low on average. About a fifth of the library was added after this comparison: most of its magnets, ordered alloys and semimetals, every crystal of over 24 atoms, and those with Pr, Nd or a noble gas. Eleven electron barriers with those metals, seven of them Cr's, were then 0.77 eV off, or 0.43 without Cr on BN, which was 2.2 eV too low. Three more were stopped unfinished.", "properties": {"electron barrier": {"bar": "missed, with an error in a change of substrate of 0.63 eV, against a bar of 0.40 and 1.31 for predicting no change", "least_change_taken_as_resolved": "0.65 eV"}, "hole barrier": {"bar": "missed, with an error in a change of substrate of 0.80 eV, against a bar of 0.40 and 1.71 for predicting no change", "least_change_taken_as_resolved": "0.8 eV"}}, "failed": {"a barrier's change between two metals on one substrate": "an error of 0.44 eV, against a bar of 0.40 and 0.38 for predicting no change", "work of separation": "an error in a change of 1.04 J/m², against a bar of 0.45 and 0.54 for predicting no change"}}, "known_limit": "Against measurements of liquid metals on crystals with a gap, this method's works of separation did worse than predicting no change. They are those of ideal, clean faces, and can be many times the measured ones, above all on diamond, SiC and nitrides.", "warnings": ["Nothing tests how far the two crystals would react in time, or whether this interface could be grown. Other faces, endings or oxygen contents can give very different values."], "caution": "Some of these results are doubtful; see the notes after them.", "substrate": {"formula": "HfS3", "space_group": "P2_1/m", "lattice_lengths_A": [5.096, 3.591, 8.996], "face": "(001)", "cells_in_the_ending": 1, "outer_planes_before_relaxing": "S₂, Hf at 1.6 Å, S at 2.5 Å", "on_the_relaxed_bare_face": "each element's outermost atom lies at a depth of 0.0 Å for S and 1.6 Å for Hf", "hse06_gap_eV": 1.94, "r2scan_rvv10_gap_without_spin_orbit_coupling_eV": 1.41, "spin_orbit_coupling_included": true, "bare_ionisation_energy_eV": 6.54, "bare_electron_affinity_eV": 4.6}, "film": {"formula": "TiN", "space_group": "Fm-3m", "lattice_lengths_A": [4.233, 4.233, 4.233], "face": "(100)", "cells_in_the_ending": 1, "outer_planes_before_relaxing": "TiN, TiN at 2.1 Å", "on_the_relaxed_bare_face": "each element's outermost atom lies at a depth of 0.0 Å for N and 0.2 Å for Ti", "note": "The lattice lengths are the unstrained crystal's, and the bare levels the strained film's.", "bare_work_function_eV": 2.87}, "fit": "6 cells of TiN(100) on 3 of HfS₃(001), with [011] along [1-10], in 54.9 Å² and 144 atoms; the film is strained by +4.2% and −1.9% in the plane and −0.3% along its normal", "values": {"electron_barrier_eV": 0.66, "hole_barrier_eV": 1.28, "work_of_separation_J_per_m2": 1.05, "shortest_distance_across_A": 2.65, "interface_dipole_eV": -2.39}, "standard_errors": {}, "definitions": {"electron_barrier_eV": "The substrate's conduction edge less the Fermi level.", "hole_barrier_eV": "The Fermi level less the substrate's valence edge.", "work_of_separation_J_per_m2": "The energy to part the interface into two relaxed slabs, with the film still strained.", "shortest_distance_across_A": "The shortest distance between an atom of the substrate and one of the film.", "interface_dipole_eV": "How far joining raises the film's levels against the substrate's, from where a common vacuum level puts them."}, "search": ["the learned potential PET-MAD, with D3's dispersion, relaxed 32 placings, and has a work of separation of 1.06 J/m² for this one", "HfS₃ ends, before relaxing and in one cell of its face, in S₂, Hf at 1.6 Å, S at 2.5 Å", "TiN ends, before relaxing and in one cell of its face, in TiN, TiN at 2.1 Å"], "other_endings": [], "bonding": "shortest distance across 2.65 Å (Ti–S, the film's atom first); contacts within 1.17 times their covalent radii and 0.7 Å of both atoms' shortest: Ti–S 9.1 per nm² at 2.65–3.08 Å", "structure": {"cell_A": [[3.591, 5.096, 0.0], [-7.182, 5.096, 0.0], [0.0, 0.0, 50.4]], "symbols": "S S Hf S S Hf S S S S Hf S S Hf S S S S Hf S S Hf S S S S Hf S S Hf S S S S Hf S S Hf S S S S Hf S S Hf S S S S Hf S S Hf S S S S Hf S S Hf S S S S Hf S S Hf S S Ti N Ti N Ti N Ti N Ti N Ti N Ti N Ti N Ti N Ti N Ti N Ti N Ti N Ti N Ti N Ti N Ti N Ti N Ti N Ti N Ti N Ti N Ti N Ti N Ti N Ti N Ti N Ti N Ti N Ti N Ti N Ti N Ti N Ti N Ti N Ti N", "substrate_atoms": 72, "positions_from_the_learned_potential_A": [[-6.28, 4.94, 6.77], [-2.7, 7.01, 6.78], [-0.9, 5.97, 8.33], [-4.49, 3.43, 9.23], [-2.69, 5.97, 10.18], [-2.69, 8.52, 11.08], [-0.9, 7.48, 12.62], [-4.49, 4.45, 12.64], [-2.69, 6.12, 15.68], [-2.69, 8.19, 15.7], [-0.9, 7.15, 17.24], [-4.49, 4.6, 18.14], [-2.69, 7.15, 19.09], [-6.28, 4.6, 20.0], [-4.49, 3.56, 21.54], [-0.9, 5.63, 21.56], [-2.69, 7.3, 24.6], [-2.69, 9.37, 24.61], [-4.49, 3.23, 26.16], [-0.89, 5.79, 27.09], [-2.66, 8.34, 27.99], [-2.75, 5.83, 28.9], [-4.52, 4.62, 30.5], [-0.88, 6.79, 30.49], [0.9, 4.94, 6.77], [0.89, 1.92, 6.78], [-4.49, 5.97, 8.33], [-4.49, 8.52, 9.23], [-6.29, 5.97, 10.18], [0.9, 3.42, 11.08], [-4.49, 7.48, 12.62], [2.69, 4.45, 12.64], [-6.28, 6.12, 15.68], [0.9, 3.1, 15.7], [-4.49, 7.15, 17.24], [2.69, 4.6, 18.14], [0.9, 2.05, 19.09], [0.9, 4.6, 20.0], [-4.49, 8.65, 21.54], [-4.49, 5.63, 21.56], [0.9, 2.2, 24.6], [0.9, 4.28, 24.61], [-4.49, 8.33, 26.16], [-4.53, 5.79, 27.09], [0.88, 3.23, 27.96], [-6.28, 5.79, 29.03], [2.59, 4.31, 30.38], [-4.46, 7.22, 30.29], [-2.69, 4.94, 6.77], [-2.7, 1.92, 6.78], [-0.9, 0.88, 8.33], [-0.9, 3.43, 9.23], [0.9, 5.97, 10.18], [-2.69, 3.42, 11.08], [-0.9, 2.38, 12.62], [-0.9, 4.45, 12.64], [0.9, 6.12, 15.68], [-2.69, 3.1, 15.7], [-0.9, 2.05, 17.24], [-0.9, 4.6, 18.14], [-2.69, 2.05, 19.09], [-2.69, 4.6, 20.0], [-0.9, 3.56, 21.54], [2.69, 5.63, 21.56], [-2.69, 2.2, 24.6], [-2.69, 4.28, 24.61], [-0.9, 3.23, 26.16], [-0.86, 0.67, 27.11], [-2.7, 3.22, 28.01], [0.95, 5.74, 28.92], [-0.95, 4.65, 30.3], [-0.78, 1.89, 30.49], [-1.02, 8.18, 43.46], [-3.11, 7.75, 43.63], [-3.12, 7.75, 41.47], [-1.02, 8.18, 41.49], [-1.02, 8.18, 39.4], [-3.11, 7.75, 39.37], [-3.12, 7.75, 37.26], [-1.02, 8.18, 37.31], [-1.03, 8.18, 35.2], [-3.13, 7.75, 35.16], [-3.13, 7.73, 33.17], [-1.03, 8.18, 33.15], [1.37, 6.48, 43.46], [-0.72, 6.06, 43.63], [-0.72, 6.05, 41.47], [1.37, 6.48, 41.49], [1.37, 6.48, 39.4], [-0.72, 6.05, 39.37], [-0.72, 6.05, 37.27], [1.37, 6.48, 37.3], [1.37, 6.46, 35.18], [-0.72, 6.05, 35.16], [-0.73, 6.08, 33.1], [1.34, 6.47, 33.1], [-3.41, 9.87, 43.46], [1.67, 4.36, 43.63], [1.67, 4.36, 41.47], [-3.41, 9.87, 41.49], [-3.42, 9.88, 39.4], [1.67, 4.36, 39.37], [1.67, 4.36, 37.26], [-3.41, 9.87, 37.3], [-3.4, 9.89, 35.18], [1.68, 4.35, 35.16], [1.7, 4.36, 33.12], [-3.39, 9.88, 33.1], [-2.82, 5.63, 43.46], [-4.91, 5.21, 43.63], [-4.91, 5.2, 41.47], [-2.82, 5.63, 41.49], [-2.82, 5.63, 39.4], [-4.91, 5.2, 39.37], [-4.91, 5.21, 37.27], [-2.82, 5.63, 37.3], [-2.82, 5.63, 35.19], [-4.91, 5.2, 35.16], [-4.9, 5.18, 33.07], [-2.81, 5.63, 33.1], [-0.42, 3.93, 43.46], [-2.52, 3.51, 43.63], [-2.52, 3.51, 41.47], [-0.42, 3.93, 41.49], [-0.42, 3.93, 39.4], [-2.52, 3.51, 39.37], [-2.52, 3.51, 37.27], [-0.42, 3.93, 37.3], [-0.41, 3.93, 35.18], [-2.51, 3.5, 35.17], [-2.51, 3.51, 33.18], [-0.41, 3.93, 33.12], [-5.21, 7.33, 43.46], [-0.12, 1.81, 43.63], [-0.12, 1.81, 41.47], [-5.21, 7.33, 41.49], [-5.21, 7.33, 39.4], [-0.12, 1.81, 39.37], [-0.13, 1.81, 37.26], [-5.21, 7.33, 37.3], [-5.24, 7.31, 35.18], [-0.13, 1.8, 35.15], [-0.16, 1.81, 33.07], [-5.23, 7.33, 33.1]], "relaxed_positions_A": [[-6.28, 4.94, 6.77], [-2.7, 7.01, 6.78], [-0.9, 5.97, 8.33], [-4.49, 3.43, 9.23], [-2.69, 5.97, 10.18], [-2.69, 8.52, 11.08], [-0.9, 7.48, 12.62], [-4.49, 4.45, 12.64], [-2.69, 6.12, 15.68], [-2.69, 8.19, 15.7], [-0.9, 7.15, 17.24], [-4.49, 4.6, 18.14], [-2.69, 7.15, 19.09], [-6.28, 4.6, 20.0], [-4.49, 3.56, 21.54], [-0.9, 5.63, 21.56], [-2.69, 7.3, 24.6], [-2.69, 9.37, 24.61], [-4.49, 3.23, 26.16], [-0.89, 5.79, 27.1], [-2.66, 8.35, 27.99], [-2.74, 5.83, 28.93], [-4.5, 4.61, 30.5], [-0.87, 6.83, 30.47], [0.9, 4.94, 6.77], [0.89, 1.92, 6.78], [-4.49, 5.97, 8.33], [-4.49, 8.52, 9.23], [-6.29, 5.97, 10.18], [0.9, 3.42, 11.08], [-4.49, 7.48, 12.62], [2.69, 4.45, 12.64], [-6.28, 6.12, 15.68], [0.9, 3.1, 15.7], [-4.49, 7.15, 17.24], [2.69, 4.6, 18.14], [0.9, 2.05, 19.09], [0.9, 4.6, 20.0], [-4.49, 8.65, 21.54], [-4.49, 5.63, 21.56], [0.9, 2.2, 24.6], [0.9, 4.28, 24.61], [-4.49, 8.33, 26.16], [-4.52, 5.79, 27.1], [0.89, 3.23, 27.98], [-6.26, 5.8, 29.06], [2.63, 4.32, 30.37], [-4.43, 7.26, 30.33], [-2.69, 4.94, 6.77], [-2.7, 1.92, 6.78], [-0.9, 0.88, 8.33], [-0.9, 3.43, 9.23], [0.9, 5.97, 10.18], [-2.69, 3.42, 11.08], [-0.9, 2.38, 12.62], [-0.9, 4.45, 12.64], [0.9, 6.12, 15.68], [-2.69, 3.1, 15.7], [-0.9, 2.05, 17.24], [-0.9, 4.6, 18.14], [-2.69, 2.05, 19.09], [-2.69, 4.6, 20.0], [-0.9, 3.56, 21.54], [2.69, 5.63, 21.56], [-2.69, 2.2, 24.6], [-2.69, 4.28, 24.61], [-0.9, 3.23, 26.16], [-0.86, 0.68, 27.11], [-2.7, 3.23, 28.01], [0.95, 5.75, 28.94], [-0.94, 4.67, 30.35], [-0.8, 1.92, 30.48], [-1.04, 8.15, 43.45], [-3.14, 7.73, 43.62], [-3.14, 7.73, 41.46], [-1.04, 8.15, 41.48], [-1.05, 8.16, 39.39], [-3.14, 7.73, 39.36], [-3.14, 7.73, 37.25], [-1.05, 8.15, 37.3], [-1.06, 8.16, 35.19], [-3.15, 7.73, 35.14], [-3.18, 7.69, 33.14], [-1.05, 8.16, 33.16], [1.35, 6.46, 43.45], [-0.74, 6.03, 43.62], [-0.75, 6.03, 41.46], [1.35, 6.46, 41.48], [1.35, 6.46, 39.39], [-0.74, 6.03, 39.36], [-0.75, 6.03, 37.26], [1.35, 6.46, 37.29], [1.35, 6.45, 35.18], [-0.75, 6.03, 35.14], [-0.74, 6.07, 33.09], [1.33, 6.45, 33.11], [-3.44, 9.85, 43.45], [1.65, 4.34, 43.62], [1.65, 4.33, 41.46], [-3.44, 9.85, 41.48], [-3.44, 9.86, 39.39], [1.65, 4.33, 39.36], [1.65, 4.33, 37.25], [-3.44, 9.85, 37.29], [-3.42, 9.87, 35.17], [1.65, 4.33, 35.14], [1.66, 4.34, 33.12], [-3.42, 9.85, 33.11], [-2.84, 5.61, 43.45], [-4.93, 5.18, 43.62], [-4.94, 5.18, 41.46], [-2.84, 5.61, 41.48], [-2.84, 5.61, 39.39], [-4.93, 5.18, 39.36], [-4.93, 5.18, 37.26], [-2.84, 5.61, 37.3], [-2.84, 5.61, 35.18], [-4.93, 5.18, 35.14], [-4.94, 5.13, 33.06], [-2.83, 5.61, 33.1], [-0.45, 3.91, 43.45], [-2.54, 3.49, 43.62], [-2.54, 3.48, 41.46], [-0.45, 3.91, 41.48], [-0.45, 3.91, 39.39], [-2.54, 3.48, 39.36], [-2.54, 3.49, 37.24], [-0.44, 3.91, 37.3], [-0.43, 3.9, 35.18], [-2.54, 3.49, 35.15], [-2.52, 3.51, 33.17], [-0.43, 3.9, 33.14], [-5.23, 7.3, 43.45], [-0.15, 1.79, 43.62], [-0.15, 1.79, 41.46], [-5.23, 7.3, 41.48], [-5.24, 7.31, 39.39], [-0.15, 1.79, 39.36], [-0.15, 1.78, 37.26], [-5.24, 7.3, 37.29], [-5.26, 7.29, 35.17], [-0.15, 1.78, 35.14], [-0.16, 1.79, 33.05], [-5.26, 7.3, 33.12]], "largest_force_eV_per_A": 0.069}, "notes_on_the_results": {"warnings": ["The crystals have begun to react or mix, and the values include that. These atoms have lost at least half of their shortest bonds to their own crystal, and are bonded to the other: 1 S of HfS₃ (from S to Ti)."]}, "run_times": ["structure search with the learned potential PET-MAD and D3 (144 atoms): 198 s on 16 vCPUs (AMD EPYC).", "r²SCAN+rVV10 potentials and edges of a bulk crystal in our DFT code (8 atoms): 7 s on 16 vCPUs (Intel Xeon).", "HSE06 band edges of a bulk crystal in our DFT code (8 atoms): 13 s on 16 vCPUs (Intel Xeon).", "r²SCAN+rVV10 relaxation of a slab in our DFT code, 3 runs (72 to 144 atoms): 57 to 287 s each on 16 vCPUs (AMD EPYC, Intel Xeon).", "r²SCAN+rVV10 single point of a slab in our DFT code, 3 runs (72 to 144 atoms): 53 to 452 s each on 16 vCPUs (AMD EPYC, Intel Xeon)."]}